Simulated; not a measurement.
{"series": "Wet etching by OH⁻, with 6 further water molecules: Si(GeH₃)–GeH₃, with H or OH on the centre", "what_changes": "the number of OH groups on the centre", "about": "These values are gathered from the members' own records, and the series may have further members that aren't given here. A pair of members is compared in the methods that have both. The methods disagree on it if two put it in opposite orders, each by more than any stated margin, and it's otherwise too close to tell if one is within that margin. Signs are counted likewise. A percentage is null where the mean size is within the margin. Agreement between methods doesn't show that they're right.", "quantities": [{"quantity": "the free-energy barrier at 25 °C, in kJ/mol, as the largest rise from the separate reactants, their complex or an intermediate", "methods_and_checks": ["Each cluster is a free molecule, whose name gives the bond that breaks after a dash, or as atoms 1 and 2 of its SMILES, and one step's rate isn't a film's etch rate. The functionals' values are def2-TZVPD single points by PySCF 2.15.1, in SMD water unless another continuum is named, on B3LYP-D4's structures, which a learned potential proposed, and with B3LYP-D4's vibrations. Any CCSD(T) is Psi4 1.11's DLPNO, with MP2's correction to the basis limit and ωB97M-V's solvation. The separate reactants are the cluster alone, and the etchant with its waters, each at 1 mol/L but for water, which is pure. Every method's barrier is along the path whose top is the lowest found by ωB97M-V, though it may start from a minimum beside that path, and every method's highest free energy is on that same path, which needn't be the lowest by the other methods. These calculations missed their check against measurements. ωB97M-V's barriers are 13 kJ/mol (17%) off on average for molecules in water, and order 49 of 53 clearly different pairs rightly, but its differences are about as far off as the measured ones are large. Against films' etch rates it's 27 kJ/mol (30%) off for Si, Ge and their compounds, and 44 (54%) too low for metals' oxides. It orders only 24 of 35 clear pairs of films rightly, and wrongly makes nitride faster than silica in dilute HF, and Ge slower than Si in H₂O₂.", "Water's own path also runs in such a bath, so a barrier above water's doesn't mean that this etchant slows the step."], "members": [{"member": "SiH₂(GeH₃)–GeH₃", "note": "Associative.", "ωB97M-V": 61.6, "PBE0-D3(BJ)": 62.4, "r²SCAN-D4": 58.4, "LC-ωPBE-D3(BJ)": 79.6, "ωB97M-V in C-PCM": 50.3}, {"member": "Si(GeH₃)(OH)₂–GeH₃", "note": "Associative.", "ωB97M-V": 57.6, "PBE0-D3(BJ)": 62.8, "r²SCAN-D4": 59.5, "LC-ωPBE-D3(BJ)": 56.6, "ωB97M-V in C-PCM": 60.6}], "agreement": {"margin": 4.0, "all methods": {"on_each_member's_sign": {"agree": 2, "disagree": 0}, "on_each_pair's_order": {"agree": 0, "disagree": 1}}, "PBE0-D3(BJ) against ωB97M-V": {"on_each_member's_sign": {"agree": 2, "disagree": 0}, "on_each_pair's_order": {"agree": 0, "disagree": 0, "too_close_to_tell": 1}, "mean_difference": 3.0, "mean_absolute_difference_as_percent_of_the_mean_size": 5.0, "mean_absolute_difference_in_changes_between_members_as_percent_of_their_mean_size": null}, "r²SCAN-D4 against ωB97M-V": {"on_each_member's_sign": {"agree": 2, "disagree": 0}, "on_each_pair's_order": {"agree": 0, "disagree": 0, "too_close_to_tell": 1}, "mean_difference": -0.65, "mean_absolute_difference_as_percent_of_the_mean_size": 4.3, "mean_absolute_difference_in_changes_between_members_as_percent_of_their_mean_size": null}, "LC-ωPBE-D3(BJ) against ωB97M-V": {"on_each_member's_sign": {"agree": 2, "disagree": 0}, "on_each_pair's_order": {"agree": 0, "disagree": 0, "too_close_to_tell": 1}, "mean_difference": 8.5, "mean_absolute_difference_as_percent_of_the_mean_size": 15.9, "mean_absolute_difference_in_changes_between_members_as_percent_of_their_mean_size": null}, "ωB97M-V in C-PCM against ωB97M-V": {"on_each_member's_sign": {"agree": 2, "disagree": 0}, "on_each_pair's_order": {"agree": 0, "disagree": 0, "too_close_to_tell": 1}, "mean_difference": -4.15, "mean_absolute_difference_as_percent_of_the_mean_size": 12.0, "mean_absolute_difference_in_changes_between_members_as_percent_of_their_mean_size": null}}}, {"quantity": "the path's highest free energy above the separate reactants at 25 °C, in kJ/mol", "methods_and_checks": ["Each cluster is a free molecule, whose name gives the bond that breaks after a dash, or as atoms 1 and 2 of its SMILES, and one step's rate isn't a film's etch rate. The functionals' values are def2-TZVPD single points by PySCF 2.15.1, in SMD water unless another continuum is named, on B3LYP-D4's structures, which a learned potential proposed, and with B3LYP-D4's vibrations. Any CCSD(T) is Psi4 1.11's DLPNO, with MP2's correction to the basis limit and ωB97M-V's solvation. The separate reactants are the cluster alone, and the etchant with its waters, each at 1 mol/L but for water, which is pure. Every method's barrier is along the path whose top is the lowest found by ωB97M-V, though it may start from a minimum beside that path, and every method's highest free energy is on that same path, which needn't be the lowest by the other methods. These calculations missed their check against measurements. ωB97M-V's barriers are 13 kJ/mol (17%) off on average for molecules in water, and order 49 of 53 clearly different pairs rightly, but its differences are about as far off as the measured ones are large. Against films' etch rates it's 27 kJ/mol (30%) off for Si, Ge and their compounds, and 44 (54%) too low for metals' oxides. It orders only 24 of 35 clear pairs of films rightly, and wrongly makes nitride faster than silica in dilute HF, and Ge slower than Si in H₂O₂.", "Water's own path also runs in such a bath, so a barrier above water's doesn't mean that this etchant slows the step."], "members": [{"member": "SiH₂(GeH₃)–GeH₃", "ωB97M-V": 61.6, "PBE0-D3(BJ)": 62.4, "r²SCAN-D4": 58.4, "LC-ωPBE-D3(BJ)": 79.6, "ωB97M-V in C-PCM": 50.3}, {"member": "Si(GeH₃)(OH)₂–GeH₃", "ωB97M-V": 40.0, "PBE0-D3(BJ)": 39.7, "r²SCAN-D4": 33.2, "LC-ωPBE-D3(BJ)": 45.1, "ωB97M-V in C-PCM": 33.7}], "agreement": {"margin": 4.0, "all methods": {"on_each_member's_sign": {"agree": 2, "disagree": 0}, "on_each_pair's_order": {"agree": 1, "disagree": 0}}, "PBE0-D3(BJ) against ωB97M-V": {"on_each_member's_sign": {"agree": 2, "disagree": 0}, "on_each_pair's_order": {"agree": 1, "disagree": 0}, "mean_difference": 0.25, "mean_absolute_difference_as_percent_of_the_mean_size": 1.1, "mean_absolute_difference_in_changes_between_members_as_percent_of_their_mean_size": 5.1}, "r²SCAN-D4 against ωB97M-V": {"on_each_member's_sign": {"agree": 2, "disagree": 0}, "on_each_pair's_order": {"agree": 1, "disagree": 0}, "mean_difference": -5.0, "mean_absolute_difference_as_percent_of_the_mean_size": 9.8, "mean_absolute_difference_in_changes_between_members_as_percent_of_their_mean_size": 16.7}, "LC-ωPBE-D3(BJ) against ωB97M-V": {"on_each_member's_sign": {"agree": 2, "disagree": 0}, "on_each_pair's_order": {"agree": 1, "disagree": 0}, "mean_difference": 11.5, "mean_absolute_difference_as_percent_of_the_mean_size": 22.7, "mean_absolute_difference_in_changes_between_members_as_percent_of_their_mean_size": 59.7}, "ωB97M-V in C-PCM against ωB97M-V": {"on_each_member's_sign": {"agree": 2, "disagree": 0}, "on_each_pair's_order": {"agree": 1, "disagree": 0}, "mean_difference": -8.8, "mean_absolute_difference_as_percent_of_the_mean_size": 17.3, "mean_absolute_difference_in_changes_between_members_as_percent_of_their_mean_size": 23.1}}}]}